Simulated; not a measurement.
{"formula": "YPd4P2", "space_group": "Pnma", "property": "Bader charges", "method": {"name": "r²SCAN, with Bader's analysis of the density", "program": "our DFT code", "known_error": "In our tests on over 100 crystals, our DFT code's and VASP's mean charges of an element differed by 0.01 e in the median, and by about 0.3 e at most, in perchlorates, where our DFT code's match a calculation with all the electrons."}, "notes": ["Sites are numbered by element in the order of the structure's list, and are given only where an element's atoms differ by 0.05 e or more.", "A Bader charge is not an oxidation state: in a salt it's usually smaller, and in an alloy it also counts how the atoms share the space.", "Our own script averages the atoms' charges, and gives any maximum of the density on a bond between two like atoms of a non-metal or metalloid to those atoms.", "Electrons between the atoms, as in an electride, count as an atom's unless the density has a maximum there."], "caution": "The crystal's structure or ground state is in some doubt; see the notes after the results.", "structure": {"cell": {"a": 7.345, "b": 4.139, "c": 15.061}, "sites": [["Y", "4c", 0.1409, 0.25, 0.1829], ["Pd", "4c", 0.0187, 0.25, 0.6747], ["Pd", "4c", 0.0338, 0.25, 0.9419], ["Pd", "4c", 0.2366, 0.25, 0.3824], ["Pd", "4c", 0.3796, 0.25, 0.0077], ["P", "4c", 0.1911, 0.25, 0.8049], ["P", "4c", 0.223, 0.25, 0.554]], "relaxed_in": "r²SCAN", "starting_structure": "a guess, made by putting other elements into another crystal's structure, and relaxing or resizing it with learned potentials"}, "values": {"mean_charges_e": {"Y": 1.85, "Pd": -0.27, "P": -0.38}, "charges_of_unlike_sites_e": {"Pd1": -0.4, "Pd2": -0.29, "Pd3": -0.23, "Pd4": -0.17, "P1": -0.49, "P2": -0.27}, "mean_basin_volumes_Å3": {"Y": 14.8, "Pd": 17.2, "P": 15.5}}, "ground_state": {"method": "r²SCAN", "program": "our DFT code", "energy_above_hull_meV_per_atom": 0, "magnetic_order": "none"}, "notes_on_the_results": {"notes": ["The remaining notes are on the crystal's structure and ground state.", "Learned potentials relaxed some other structures of this formula and put them higher, and DFT didn't calculate them, so one may still be lower."]}, "run_times": {"this_property": ["Our DFT code, r²SCAN single point with Bader charges (28 atoms, 216 k-points): 63 s on 16 vCPUs (Intel Xeon)."]}}